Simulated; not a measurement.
{"property": "wetting of a surface by a metal: the energies of its first pseudomorphic layers", "metal": "Nb", "substrate": "V(100)", "series": ["Whole layers on V(100), by the metal", "Whole layers of Nb, by the substrate"], "slab": "The slab was cut from the bulk crystal, and its lowest 2 atoms are held. Its cell has 10 atoms.", "method": "Plane-wave PAW DFT, with a dipole correction, a 16×16 k-mesh shifted off Γ and 0.15 eV of Gaussian smearing, from which the energies are extrapolated to none. r²SCAN+rVV10 (cutoff 450 eV) chose the structures. PBEsol (420 eV), rev-vdW-DF2 (420 eV) and RPBE (420 eV) relaxed those again wherever they give a value, with no wider search. Each of these has its own lattice constant. In the DFT code each final energy had a search for lower electronic states with collinear spins, which doesn't try every magnetic order. There is no spin–orbit, zero-point or thermal term, and no vibrations were calculated. The free atom is in each method's lowest state, which needn't be the real atom's.", "search": "Each layer has one atom in the face's smallest cell. It was relaxed from each deep hollow of the best stack so far. Each method then relaxed the best again from a shifted start with no symmetry, while the other places may be saddles. The buried layer began as the first, with its atom and the substrate's top one swapped. The face's smallest cell allows nothing with a longer period, such as a slightly denser or looser layer, a dislocation, a ripple, or an alloy or antiferromagnetic order within a layer, any of which could lie lower. The clean face is unreconstructed too, which favours wetting where the real one reconstructs.", "definitions": "A layer's energy is the best stack's with it less the best without it, for each atom, over the unstrained bulk metal. If the first is negative, a whole layer is lower than large islands on this bare surface, so the metal wets it in equilibrium. If it's positive, this pseudomorphic layer alone doesn't wet.", "known_errors": "This method missed our own mark against measurements. In r²SCAN+rVV10 the first layer's sign gave the observed growth in 29 of 35 pairs, and wrongly said 'wets' in 1 and 'does not wet' in 5, while guessing that metals alone are wetted gets 29. Most of the latter misses are cobalt's. Real growth needn't be in equilibrium, and no nitride or carbide was among those pairs. On twelve of their own faces, metals' layers, which should be zero, were within 0.04 eV of it (about 1% of their cohesive energies). The smallest cell can hold a layer that isn't stable. Growing a stack layer by layer can miss a lower one. ", "doubts": ["Some of these results are doubtful; see the notes after them."], "layers'_energies_over_the_bulk_metal_eV": {"layer 1": {"r²SCAN+rVV10": -0.11, "PBEsol": -0.1, "rev-vdW-DF2": -0.09, "RPBE": -0.07}, "layer 2": {"r²SCAN+rVV10": 0.46, "PBEsol": 0.45, "rev-vdW-DF2": 0.43, "RPBE": 0.41}, "layer 3": {"r²SCAN+rVV10": 0.19, "PBEsol": 0.19, "rev-vdW-DF2": 0.18, "RPBE": 0.17}}, "agreement_on_the_sign": {"layer 1": "all 4 methods agree", "layer 2": "all 4 methods agree", "layer 3": "all 4 methods agree"}, "first_layer's_change_of_the_surface_energy_J_per_m2": {"r²SCAN+rVV10": -0.2, "PBEsol": -0.18, "rev-vdW-DF2": -0.16, "RPBE": -0.13}, "first_layer's_binding_against_free_atoms_eV": {"r²SCAN+rVV10": 6.87, "PBEsol": 7.8, "rev-vdW-DF2": 7.44, "RPBE": 6.46}, "first_layer_buried_under_the_substrate's_top_layer_over_lying_on_it_eV": {"r²SCAN+rVV10": 0.47, "PBEsol": 0.63, "rev-vdW-DF2": 0.6, "RPBE": 0.52}, "free_atom's_unpaired_electrons": {"r²SCAN+rVV10": 5.0, "PBEsol": 5.0, "rev-vdW-DF2": 5.0, "RPBE": 5.0}, "bulk_metal_cohesive_energy_eV": {"r²SCAN+rVV10": 6.76, "PBEsol": 7.7, "rev-vdW-DF2": 7.34, "RPBE": 6.39}, "in_r²SCAN+rVV10": {"surface_cell_ang": [[2.975, 0.0], [0.0, 2.975]], "bulk_metal": "bcc, with a = 3.294 Å", "principal_strains_of_the_layers_percent": {"against its own bcc (100)": [-9.7, -9.7], "against fcc (100) at the same volume per atom": [1.4, 1.4]}, "clean_slab": {"work_function_eV": 3.85}, "with 1 layer": {"neighbours_beneath_from_the_first_layer_up": ["2 V at 2.58 Å and 2 V at 2.78 Å"], "bader_charges_from_the_first_layer_up_e": [-0.22], "Hirshfeld_moments_from_the_first_layer_up_muB": [-0.01], "top_layer's_d_band_centre_within_-10_to_8_eV_of_the_Fermi_level_eV": 0.68, "work_function_eV": 4.33, "atoms_ang": ["V 0.000 0.000 2.000", "V 1.488 1.488 3.488", "V -0.001 0.000 4.963", "V 1.483 1.488 6.476", "V -0.018 0.000 7.950", "V 1.446 1.488 9.440", "V -0.067 0.000 10.921", "V 1.411 1.488 12.409", "V -0.052 0.000 13.926", "V 1.505 1.488 15.373", "Nb 3.168 2.975 17.024"]}, "with 2 layers": {"neighbours_beneath_from_the_first_layer_up": ["1 V at 2.52 Å, 2 V at 2.75 Å and 1 V at 2.95 Å", "1 Nb at 2.59 Å and 2 Nb at 2.89 Å"], "bader_charges_from_the_first_layer_up_e": [0.0, -0.09], "Hirshfeld_moments_from_the_first_layer_up_muB": [0.0, 0.0], "top_layer's_d_band_centre_within_-10_to_8_eV_of_the_Fermi_level_eV": 0.66, "work_function_eV": 4.41, "atoms_ang": ["V 0.000 0.000 2.000", "V 1.488 1.488 3.488", "V -0.001 0.001 4.962", "V 1.488 1.488 6.475", "V -0.005 -0.011 7.948", "V 1.467 1.451 9.437", "V -0.042 -0.067 10.916", "V 1.435 1.406 12.407", "V -0.029 -0.056 13.907", "V 1.550 1.526 15.338", "Nb 3.233 3.210 17.081", "Nb 4.996 4.974 19.018"]}, "with 3 layers": {"neighbours_beneath_from_the_first_layer_up": ["1 V at 2.53 Å, 2 V at 2.73 Å and 1 V at 2.91 Å", "1 Nb at 2.71 Å and 2 Nb at 2.97 Å", "1 Nb at 2.53 Å, 1 Nb at 2.89 Å and 1 Nb at 2.90 Å"], "top_layer's_other_places_over_this_one_eV": {"2 Nb at 2.69 Å and 2 Nb at 3.08 Å": 0.04}, "bader_charges_from_the_first_layer_up_e": [-0.1, 0.07, -0.08], "Hirshfeld_moments_from_the_first_layer_up_muB": [0.0, 0.0, 0.0], "top_layer's_d_band_centre_within_-10_to_8_eV_of_the_Fermi_level_eV": 0.71, "work_function_eV": 4.41, "atoms_ang": ["V 0.000 0.000 2.000", "V 1.488 1.488 3.488", "V -0.002 -0.002 4.963", "V 1.481 1.480 6.477", "V -0.019 -0.021 7.951", "V 1.444 1.440 9.441", "V -0.079 -0.084 10.924", "V 1.382 1.375 12.409", "V -0.095 -0.104 13.918", "V 1.470 1.460 15.347", "Nb 3.135 3.124 17.066", "Nb 4.875 4.862 19.134", "Nb 6.691 6.678 21.068"]}, "with the buried layer": {"top_atoms_ang": ["V 1.492 1.488 12.428", "V 0.006 0.000 13.867", "Nb 1.494 1.488 15.592", "V 2.982 2.975 17.342"]}}, "notes_on_the_results": {"doubts": ["The program questioned the state or energy of the free atom in PBEsol (fractionally_occupied_shell) and the free atom in rev-vdW-DF2 (fractionally_occupied_shell).", "The clean slab is magnetic in r²SCAN+rVV10 and RPBE, which may be an artefact, and the energies there include whatever of that magnetism the metal quenches.", "With the buried layer, a layer moved from r²SCAN+rVV10's structure by 0.4 Å in PBEsol and 0.4 Å in rev-vdW-DF2, so that energy is of another structure, which also affects any that is counted from it."]}, "run_times": ["r²SCAN+rVV10 relaxation of a bulk metal in the DFT code, 2 runs (1 atoms): 10 s each on 8 vCPUs (AMD EPYC).", "r²SCAN+rVV10 relaxation of a clean slab (10 atoms): 377 s on 16 vCPUs (AMD EPYC).", "r²SCAN+rVV10 relaxation of whole layers, with the search for lower states, in the DFT code, 10 runs (11 to 13 atoms): 467 to 977 s each on 8 vCPUs (AMD EPYC).", "r²SCAN+rVV10 relaxation of whole layers from a shifted start, with no symmetry, in the DFT code, 8 runs (11 to 13 atoms): 385 to 832 s each on 8 vCPUs (AMD EPYC).", "PBEsol relaxation of a bulk metal in the DFT code, 2 runs (1 atoms): 8 to 11 s each on 8 vCPUs (AMD EPYC).", "PBEsol relaxation of a clean slab (10 atoms): 21 s on 16 vCPUs (AMD EPYC).", "PBEsol relaxation of whole layers, with the search for lower states, in the DFT code, 5 runs (11 to 13 atoms): 235 to 366 s each on 8 vCPUs (AMD EPYC).", "PBEsol relaxation of whole layers from a shifted start, with no symmetry, in the DFT code, 4 runs (11 to 13 atoms): 120 to 292 s each on 8 vCPUs (AMD EPYC).", "rev-vdW-DF2 relaxation of a bulk metal in the DFT code, 2 runs (1 atoms): 9 to 11 s each on 8 vCPUs (AMD EPYC).", "rev-vdW-DF2 relaxation of a clean slab (10 atoms): 24 s on 16 vCPUs (AMD EPYC).", "rev-vdW-DF2 relaxation of whole layers, with the search for lower states, in the DFT code, 5 runs (11 to 13 atoms): 145 to 457 s each on 8 vCPUs (AMD EPYC).", "rev-vdW-DF2 relaxation of whole layers from a shifted start, with no symmetry, in the DFT code, 4 runs (11 to 13 atoms): 101 to 357 s each on 8 vCPUs (AMD EPYC).", "RPBE relaxation of a bulk metal in the DFT code, 2 runs (1 atoms): 8 to 10 s each on 8 vCPUs (AMD EPYC).", "RPBE relaxation of a clean slab (10 atoms): 34 s on 16 vCPUs (AMD EPYC).", "RPBE relaxation of whole layers, with the search for lower states, in the DFT code, 4 runs (11 to 13 atoms): 270 to 584 s each on 8 vCPUs (AMD EPYC).", "RPBE relaxation of whole layers from a shifted start, with no symmetry, in the DFT code, 4 runs (11 to 13 atoms): 294 to 652 s each on 8 vCPUs (AMD EPYC).", "r²SCAN+rVV10 single point of a clean slab, with the search for lower states, in the DFT code (10 atoms): 123 s on 16 vCPUs (AMD EPYC).", "r²SCAN+rVV10 states of a free atom in the DFT code (1 atoms): 89 s on 8 vCPUs (AMD EPYC).", "PBEsol single point of a clean slab, with the search for lower states, in the DFT code (10 atoms): 49 s on 16 vCPUs (AMD EPYC).", "PBEsol states of a free atom in the DFT code (1 atoms): 28 s on 8 vCPUs (AMD EPYC).", "rev-vdW-DF2 single point of a clean slab, with the search for lower states, in the DFT code (10 atoms): 58 s on 16 vCPUs (AMD EPYC).", "rev-vdW-DF2 states of a free atom in the DFT code (1 atoms): 267 s on 8 vCPUs (AMD EPYC).", "RPBE single point of a clean slab, with the search for lower states, in the DFT code (10 atoms): 94 s on 16 vCPUs (AMD EPYC).", "RPBE states of a free atom in the DFT code (1 atoms): 17 s on 8 vCPUs (AMD EPYC)."]}